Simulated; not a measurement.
{"formula": "Ba10N5ClF4", "space_group": "R-3m", "property": "Bader charges", "method": {"name": "r²SCAN, with Bader's analysis of the density", "program": "our DFT code", "known_error": "In our tests on over 100 crystals, our DFT code's and VASP's mean charges of an element differed by 0.01 e in the median, and by about 0.3 e at most, in perchlorates, where our DFT code's match a calculation with all the electrons."}, "notes": ["A Bader charge is not an oxidation state: in a salt it's usually smaller, and in an alloy it also counts how the atoms share the space.", "Our own script averages the atoms' charges, and gives any maximum of the density on a bond between two like atoms of a non-metal or metalloid to those atoms.", "The remaining notes are on the crystal's structure and ground state.", "The gap in r²SCAN is typically 20 to 30% too narrow, by our tests."], "structure": {"cell": {"a": 4.016, "c": 102.478}, "sites": [["Ba", "6c", 0, 0, 0.0498], ["Ba", "6c", 0, 0, 0.1435], ["Ba", "6c", 0, 0, 0.2543], ["Ba", "6c", 0, 0, 0.348], ["Ba", "6c", 0, 0, 0.4476], ["N", "3a", 0, 0, 0], ["N", "6c", 0, 0, 0.2044], ["N", "6c", 0, 0, 0.3978], ["Cl", "3b", 0, 0, 0.5], ["F", "6c", 0, 0, 0.0967], ["F", "6c", 0, 0, 0.3011]], "relaxed_in": "r²SCAN", "starting_structure": "a guess, made by putting other elements into another crystal's structure, and relaxing or resizing it with learned potentials"}, "values": {"mean_charges_e": {"Ba": 1.37, "N": -1.86, "Cl": -0.85, "F": -0.9}, "mean_basin_volumes_Å3": {"Ba": 27.2, "N": 20.8, "Cl": 33.0, "F": 17.1}}, "ground_state": {"method": "r²SCAN", "program": "our DFT code", "energy_above_hull_meV_per_atom": 1, "magnetic_order": "none"}, "run_times": {"this_property": ["Our DFT code, r²SCAN single point with Bader charges (20 atoms, 100 k-points): 40 s on 4 vCPUs (Intel Xeon)."]}}